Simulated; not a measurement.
{"formula": "TlAu3O6", "space_group": "C2/m", "property": "effective masses", "method": {"name": "r²SCAN+rVV10 without spin–orbit coupling or phonons, as the bare bands' conductivity masses, averaged over each edge's carriers at 300 K", "program": "The DFT code and BoltzTraP2 26.3.1", "known_error": "We have no test on the edges of a gap that may lie between d levels, whose masses depend strongly on the functional."}, "notes": ["A carrier's mass is the harmonic mean over directions.", "The distance to the next band is the least at one k-point, among the states within 0.1 eV of the edge.", "Spin–orbit coupling on its heavy atoms can change the masses markedly.", "Coordinates of k are in the reciprocal axes of the conventional cell.", "The remaining notes are on the crystal's structure and ground state.", "In our tests on compounds of Rh, Ir, Pd, Pt or Au with oxygen or a halogen, the gap in r²SCAN+rVV10 was typically 30 to 50% narrower than HSE06's, which may itself be too wide."], "caution": "Some of these results are doubtful; see the notes after them.", "structure": {"cell": {"a": 10.529, "b": 6.729, "c": 4.057, "beta": 101.59}, "sites": [["Tl", "2a", 0, 0, 0], ["Au", "2b", 0, 0.5, 0], ["Au", "4f", 0.25, 0.25, 0.5], ["O", "4i", 0.1501, 0, 0.538], ["O", "8j", 0.1274, 0.2825, 0.0639]], "relaxed_in": "r²SCAN+rVV10", "starting_structure": "a guess, made by putting other elements into another crystal's structure, and relaxing or resizing it with learned potentials"}, "values": {"electron_mass_mₑ": 1.4, "electron_masses_by_direction_mₑ": {"at 28° from [101]": 0.77, "at 20° from [10−1]": 1.9, "along b": 2.6}, "electron_mass_within_layers_mₑ": 1.2, "electron_density_of_states_mass_mₑ": 1.8, "effective_density_of_conduction_states_at_300_K_per_cm3": 5.9e+19, "conduction_bottom_at": "zone-boundary point k = (0, 0, 0.5)", "distance_to_the_next_conduction_band_eV": 0.99, "hole_mass_mₑ": 1.3, "hole_masses_by_direction_mₑ": {"at 8° from the normal to the ab plane": 1.0, "at 8° from a": 1.4, "along b": 1.7}, "hole_mass_within_layers_mₑ": 1.4, "hole_density_of_states_mass_mₑ": 1.3, "effective_density_of_valence_states_at_300_K_per_cm3": 3.7e+19, "valence_top_at": "Γ", "distance_to_the_next_valence_band_eV": 0.27}, "ground_state": {"method": "r²SCAN+rVV10", "program": "dft", "energy_above_hull_meV_per_atom": 0, "magnetic_order": "none"}, "notes_on_the_results": {"notes": ["The gap of these bands, 1.26 eV, is well under HSE06's with spin–orbit coupling, 2.48, so their edges may be other states than the real ones, or have other shapes."]}, "run_times": {"this_property": ["r²SCAN+rVV10 single point with band energies, 5 runs (10 atoms, 72 k-points): from 5 s to 13 s (both of those: bands at 320 k-points) on 16 vCPUs, summing to 47 s.", "BoltzTraP2, band interpolation and Boltzmann transport (10 atoms, 3 bands, 624 irreducible k-points): 7 s on 4 vCPUs (AMD EPYC).", "Together these used 13 vCPU-minutes."]}}